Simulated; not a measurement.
{"material": "P-3m1 La₂O₃(0001) on R-3m KLaTe₂(10-14)", "family": "junctions of semiconductors and insulators", "design": {"substrate": "KLaTe2", "film": "La2O3", "fit": 1}, "method": "One abrupt interface between two stoichiometric slabs in vacuum, at 0 K, with the film strained to the substrate. Indices are on the axes of each space group's standard setting. Each crystal was relaxed beforehand in r²SCAN+rVV10 in VASP. The learned potential PET-MAD ranked its faces and endings, and with D3 chose the arrangement, and but for magnetic metals and some other magnets set the film's thinning and inner displacements and each slab's far face, which DFT holds as they are. r²SCAN+rVV10 in our DFT code (PAW, 480 eV, dipole correction) relaxed up to 6 Å on each side of the interface, and the same atoms of each slab alone, for up to three pairs of endings. The values are those of the pair with the highest work of separation less the cost of its two cuts, which is the potential's less what the bare slabs gain in DFT. Band edges are those of the unstrained bulk crystals in HSE06, plus any spin–orbit shift from r²SCAN in VASP, lined up by the atoms' potentials in each slab's middle, and followed to the interface along any field there.", "check_against_measurements": {"summary": "The valence offsets were compared with published measurements on 103 pairs, whatever face was measured, and the conduction offsets on 40, many of them derived from measured gaps. They were 0.91 and 0.93 eV off (root mean square). Half of the valence offsets were within 0.38 eV, but 19 missed by over 1 eV, and the worst by 3.9 eV. Sorted afterwards, those with a face that is said to be made neutral by a partly filled plane, or with a warning of a field, did no better than predicting no change, and those with a gap of over 6 eV were about 1.2 eV off. The work and the dipole are unchecked. About a fifth of the library was added after this comparison: most of its magnets, ordered alloys and semimetals, every crystal of over 24 atoms, and those with Pr, Nd or a noble gas.", "properties": {"valence offset": {"bar": "missed, with a mean error in a change of 0.92 eV, against a bar of 0.35 and 1.76 for predicting no change", "least_change_taken_as_resolved": "0.95 eV"}, "conduction offset": {"bar": "missed, with a mean error in a change of 0.70 eV, against a bar of 0.35 and 1.42 for predicting no change", "least_change_taken_as_resolved": "0.95 eV"}}}, "known_limit": "Our DFT code often warns that a k-mesh, which is shifted off Γ, lacks the crystal's symmetry. For 107 bulk crystals with that warning, the HSE06 gaps were within 0.1 eV of VASP's. Its effect on the slabs is untested.", "warnings": ["Nothing tests how far the two crystals would react in time, or whether this interface could be grown. Other faces, endings or oxygen contents can give very different values."], "caution": "Some of these results are doubtful; see the notes after them.", "substrate": {"formula": "KLaTe2", "space_group": "R-3m", "lattice_lengths_A": [4.692, 4.692, 24.261], "face": "(10-14)", "cells_in_the_ending": 1, "outer_planes_before_relaxing": "KLaTe₂, KLaTe₂ at 3.5 Å", "on_the_relaxed_bare_face": "each element's outermost atom lies at a depth of 0.0 Å for Te, 0.1 Å for K and 0.4 Å for La", "hse06_gap_eV": 1.96, "r2scan_rvv10_gap_without_spin_orbit_coupling_eV": 1.93, "spin_orbit_coupling_included": true, "bare_ionisation_energy_eV": 4.82, "bare_electron_affinity_eV": 2.86}, "film": {"formula": "La2O3", "space_group": "P-3m1", "lattice_lengths_A": [3.924, 3.924, 6.077], "face": "(0001)", "cells_in_the_ending": 1, "outer_planes_before_relaxing": "O, La at 0.7 Å, O at 2.1 Å", "on_the_relaxed_bare_face": "each element's outermost atom lies at a depth of 0.0 Å for O and 0.6 Å for La", "note": "The lattice lengths are the unstrained crystal's, and the bare levels the strained film's.", "hse06_gap_eV": 5.27, "r2scan_rvv10_gap_without_spin_orbit_coupling_eV": 4.18, "spin_orbit_coupling_included": true, "bare_ionisation_energy_eV": 6.2, "bare_electron_affinity_eV": 0.92}, "fit": "10 cells of La₂O₃(0001) on 3 of KLaTe₂(10-14), with [5-4-10] along [3-2-1-1], in 137.0 Å² and 222 atoms; the film is strained by +4.1% and −1.3% in the plane and −1.7% along its normal", "values": {"valence_offset_eV": -2.03, "conduction_offset_eV": 1.29, "work_of_separation_J_per_m2": 0.87, "shortest_distance_across_A": 2.15, "interface_dipole_eV": -0.65, "alignment": "straddling (type I), with the lower conduction edge in KLaTe₂ and the higher valence edge in KLaTe₂"}, "standard_errors": {}, "definitions": {"valence_offset_eV": "The film's valence edge less the substrate's.", "conduction_offset_eV": "The film's conduction edge less the substrate's.", "work_of_separation_J_per_m2": "The energy to part the interface into two relaxed slabs, with the film still strained.", "shortest_distance_across_A": "The shortest distance between an atom of the substrate and one of the film.", "interface_dipole_eV": "How far joining raises the film's levels against the substrate's, from where a common vacuum level puts them."}, "search": ["the learned potential PET-MAD, with D3's dispersion, relaxed 32 placings, and has a work of separation of 0.97 J/m² for this one", "KLaTe₂ ends, before relaxing and in one cell of its face, in KLaTe₂, KLaTe₂ at 3.5 Å", "La₂O₃ ends, before relaxing and in one cell of its face, in O, La at 0.7 Å, O at 2.1 Å"], "other_endings": [], "bonding": "shortest distance across 2.15 Å (O–La, the film's atom first); contacts within 1.17 times their covalent radii and 0.7 Å of both atoms' shortest: O–La 2.2 per nm² at 2.15–2.23 Å, O–K 2.2 per nm² at 2.68–2.92 Å, La–Te 6.6 per nm² at 3.44–3.99 Å", "structure": {"cell_A": [[4.692, 9.734, 0.0], [-9.383, 9.734, 0.0], [0.0, 0.0, 50.4]], "symbols": "Te K La Te Te K La Te Te K La Te Te K La Te Te K La Te Te K La Te Te K La Te Te K La Te Te K La Te Te K La Te Te K La Te Te K La Te Te K La Te Te K La Te Te K La Te Te K La Te Te K La Te Te K La Te O La O La O O La O La O O La O La O O La O La O O La O La O O La O La O O La O La O O La O La O O La O La O O La O La O O La O La O O La O La O O La O La O O La O La O O La O La O O La O La O O La O La O O La O La O O La O La O O La O La O O La O La O O La O La O O La O La O O La O La O O La O La O O La O La O O La O La O O La O La O O La O La O O La O La O", "substrate_atoms": 72, "positions_from_the_learned_potential_A": [[-4.69, 10.82, 7.2], [-7.03, 8.15, 7.35], [-2.34, 12.9, 7.58], [-4.69, 5.43, 7.51], [-2.35, 13.05, 10.7], [-0.0, 10.41, 10.73], [-4.69, 5.57, 10.73], [-7.04, 7.78, 10.87], [-4.69, 15.32, 13.98], [-2.35, 12.68, 14.11], [-7.04, 7.82, 14.11], [-0.0, 10.05, 14.25], [-7.04, 7.85, 17.36], [-4.69, 5.21, 17.49], [-0.0, 10.08, 17.49], [-2.35, 12.31, 17.63], [-4.7, 10.15, 20.72], [-7.04, 7.5, 20.94], [-2.34, 12.36, 20.86], [-0.02, 14.57, 20.91], [-2.32, 12.4, 24.34], [-4.76, 9.87, 24.11], [-4.73, 14.63, 24.24], [-2.4, 16.94, 24.77], [0.0, 1.09, 7.2], [2.35, 8.15, 7.35], [-7.03, 12.9, 7.58], [-4.69, 15.16, 7.51], [-7.04, 13.05, 10.7], [-4.69, 10.41, 10.73], [-4.69, 15.3, 10.73], [2.34, 7.78, 10.87], [0.0, 5.58, 13.98], [-7.04, 12.68, 14.11], [2.35, 7.82, 14.11], [-4.69, 10.05, 14.25], [2.35, 7.85, 17.36], [-4.69, 14.94, 17.49], [-4.69, 10.08, 17.49], [-7.04, 12.31, 17.63], [0.0, 0.41, 20.72], [2.37, 7.5, 20.91], [-7.05, 12.41, 20.82], [-4.66, 14.59, 20.95], [-7.11, 12.5, 24.02], [-9.26, 9.89, 24.15], [-0.02, 5.07, 24.17], [2.41, 7.27, 24.57], [0.0, 10.82, 7.2], [-2.34, 8.15, 7.35], [-2.34, 3.17, 7.58], [-0.0, 5.43, 7.51], [-2.35, 3.32, 10.7], [-0.0, 0.67, 10.73], [0.0, 5.57, 10.73], [-2.35, 7.78, 10.87], [-4.69, 5.58, 13.98], [-2.35, 2.95, 14.11], [-2.35, 7.82, 14.11], [-0.0, 0.32, 14.25], [-2.35, 7.85, 17.36], [-0.0, 5.21, 17.49], [-0.0, 0.34, 17.49], [-2.35, 2.58, 17.63], [0.0, 10.14, 20.74], [-2.36, 7.5, 20.85], [-2.34, 2.65, 20.86], [-0.02, 4.89, 20.89], [-2.32, 2.7, 24.21], [-0.02, 9.75, 24.16], [-4.67, 5.02, 24.19], [-2.35, 7.27, 24.39], [1.36, 4.14, 43.2], [-5.83, 14.61, 42.61], [1.98, 6.28, 41.08], [1.37, 3.95, 39.62], [-5.83, 14.39, 38.97], [1.37, 3.93, 37.21], [-5.83, 14.37, 36.57], [1.99, 6.22, 35.11], [1.37, 3.91, 33.65], [-5.83, 14.35, 33.01], [1.37, 3.87, 31.28], [-5.85, 14.27, 30.58], [2.05, 5.44, 28.68], [1.46, 3.45, 27.44], [-5.12, 14.21, 26.35], [-7.08, 9.98, 43.2], [-4.89, 10.71, 42.61], [-6.46, 12.12, 41.08], [-7.08, 9.79, 39.62], [-4.89, 10.5, 38.97], [-7.08, 9.77, 37.21], [-4.89, 10.48, 36.57], [-6.45, 12.06, 35.11], [-7.08, 9.75, 33.65], [-4.89, 10.46, 33.01], [-6.94, 9.69, 31.17], [-4.78, 10.38, 30.6], [-6.28, 11.8, 28.78], [-6.85, 9.53, 27.55], [-4.73, 10.17, 26.75], [-5.2, 16.8, 43.2], [-3.01, 17.53, 42.61], [-4.59, 18.94, 41.08], [-5.2, 16.61, 39.62], [-3.02, 17.31, 38.97], [-5.2, 16.59, 37.21], [-3.01, 17.29, 36.57], [-4.58, 18.88, 35.11], [-5.2, 16.56, 33.65], [-3.01, 17.27, 33.01], [-5.29, 16.56, 31.08], [-3.15, 17.33, 30.56], [-4.59, 19.22, 29.36], [-5.21, 16.19, 27.68], [-3.05, 17.1, 28.16], [-3.33, 9.01, 43.2], [-1.14, 9.74, 42.61], [-2.71, 11.15, 41.08], [-3.32, 8.82, 39.62], [-1.14, 9.52, 38.97], [-3.32, 8.8, 37.21], [-1.14, 9.51, 36.57], [-2.7, 11.09, 35.11], [-3.32, 8.77, 33.65], [-1.14, 9.48, 33.01], [-3.28, 8.72, 31.26], [-1.08, 9.5, 30.62], [-2.7, 10.52, 28.95], [-3.07, 8.71, 27.48], [-0.7, 9.25, 26.91], [-1.45, 15.82, 43.2], [-3.95, 6.82, 42.61], [-5.53, 8.23, 41.08], [-1.45, 15.63, 39.62], [-3.96, 6.6, 38.97], [-1.45, 15.61, 37.21], [-3.95, 6.59, 36.57], [-5.51, 8.17, 35.11], [-1.45, 15.59, 33.65], [-3.95, 6.56, 33.01], [-1.52, 15.62, 31.05], [-3.88, 6.49, 30.57], [-4.9, 7.78, 28.67], [-1.33, 15.41, 27.81], [-4.37, 5.09, 26.31], [-4.27, 12.9, 43.2], [-2.07, 13.63, 42.61], [-3.65, 15.04, 41.08], [-4.26, 12.71, 39.62], [-2.08, 13.42, 38.97], [-4.26, 12.69, 37.21], [-2.07, 13.4, 36.57], [-3.64, 14.98, 35.11], [-4.26, 12.67, 33.65], [-2.07, 13.38, 33.01], [-4.24, 12.56, 31.23], [-2.16, 13.41, 30.55], [-4.09, 14.52, 29.03], [-4.12, 12.41, 27.56], [-1.92, 13.1, 28.04], [-2.39, 5.12, 43.2], [-0.2, 5.85, 42.61], [-1.77, 7.25, 41.08], [-2.38, 4.93, 39.62], [-0.2, 5.63, 38.97], [-2.38, 4.91, 37.21], [-0.2, 5.61, 36.57], [-1.76, 7.2, 35.11], [-2.39, 4.88, 33.65], [-0.2, 5.59, 33.01], [-2.26, 4.83, 31.24], [-0.14, 5.48, 30.56], [-1.56, 6.72, 28.65], [-2.36, 4.62, 27.44], [-0.05, 5.05, 26.39], [-0.51, 11.93, 43.2], [1.68, 12.66, 42.61], [0.1, 14.07, 41.08], [-0.51, 11.74, 39.62], [1.67, 12.44, 38.97], [-0.51, 11.72, 37.21], [1.68, 12.43, 36.57], [0.12, 14.01, 35.11], [-0.51, 11.69, 33.65], [1.68, 12.4, 33.01], [-0.61, 11.79, 31.22], [1.6, 12.39, 30.54], [-4.2, 4.62, 29.13], [-0.36, 11.39, 27.64], [1.8, 12.15, 27.71], [3.24, 10.96, 43.2], [0.74, 1.95, 42.61], [-0.83, 3.36, 41.08], [3.25, 10.77, 39.62], [0.74, 1.74, 38.97], [3.25, 10.75, 37.21], [0.74, 1.72, 36.57], [-0.82, 3.3, 35.11], [3.24, 10.72, 33.65], [0.74, 1.69, 33.01], [3.21, 10.83, 31.25], [0.75, 1.65, 30.62], [-0.35, 3.06, 28.84], [3.46, 10.5, 27.68], [-8.55, 10.83, 26.75], [0.43, 8.04, 43.2], [2.62, 8.77, 42.61], [1.04, 10.18, 41.08], [0.43, 7.85, 39.62], [2.61, 8.55, 38.97], [0.43, 7.83, 37.21], [2.62, 8.53, 36.57], [1.05, 10.12, 35.11], [0.43, 7.8, 33.65], [2.62, 8.51, 33.01], [0.44, 7.7, 31.13], [2.58, 8.66, 30.52], [0.86, 10.23, 29.45], [0.5, 7.33, 27.4], [2.58, 8.24, 28.02]], "relaxed_positions_A": [[-4.69, 10.82, 7.2], [-7.03, 8.15, 7.35], [-2.34, 12.9, 7.58], [-4.69, 5.43, 7.51], [-2.35, 13.05, 10.7], [-0.0, 10.41, 10.73], [-4.69, 5.57, 10.73], [-7.04, 7.78, 10.87], [-4.69, 15.32, 13.98], [-2.35, 12.68, 14.11], [-7.04, 7.82, 14.11], [0.0, 10.05, 14.25], [-7.04, 7.85, 17.36], [-4.69, 5.21, 17.49], [0.0, 10.08, 17.49], [-2.35, 12.31, 17.63], [-4.71, 10.15, 20.72], [-7.04, 7.5, 20.94], [-2.35, 12.36, 20.88], [-0.02, 14.58, 20.91], [-2.34, 12.39, 24.33], [-4.78, 9.87, 24.14], [-4.76, 14.62, 24.25], [-2.41, 16.93, 24.76], [0.0, 1.09, 7.2], [2.35, 8.15, 7.35], [-7.03, 12.9, 7.58], [-4.69, 15.16, 7.51], [-7.04, 13.05, 10.7], [-4.69, 10.41, 10.73], [-4.69, 15.3, 10.73], [2.34, 7.78, 10.87], [0.0, 5.58, 13.98], [-7.04, 12.68, 14.11], [2.35, 7.82, 14.11], [-4.69, 10.05, 14.25], [2.35, 7.85, 17.36], [-4.69, 14.94, 17.49], [-4.69, 10.08, 17.49], [-7.04, 12.31, 17.63], [-0.0, 0.41, 20.73], [2.36, 7.5, 20.91], [-7.06, 12.41, 20.82], [-4.67, 14.59, 20.95], [-7.14, 12.49, 24.03], [-9.27, 9.89, 24.18], [-0.04, 5.08, 24.17], [2.4, 7.28, 24.56], [0.0, 10.82, 7.2], [-2.34, 8.15, 7.35], [-2.34, 3.17, 7.58], [-0.0, 5.43, 7.51], [-2.35, 3.32, 10.7], [-0.0, 0.67, 10.73], [0.0, 5.57, 10.73], [-2.35, 7.78, 10.87], [-4.69, 5.58, 13.98], [-2.35, 2.95, 14.11], [-2.35, 7.82, 14.11], [0.0, 0.32, 14.25], [-2.35, 7.85, 17.36], [0.0, 5.21, 17.49], [0.0, 0.34, 17.49], [-2.35, 2.58, 17.63], [-0.0, 10.14, 20.74], [-2.37, 7.51, 20.86], [-2.35, 2.64, 20.88], [-0.03, 4.89, 20.88], [-2.33, 2.68, 24.22], [-0.05, 9.76, 24.17], [-4.68, 5.02, 24.21], [-2.37, 7.28, 24.4], [1.39, 4.11, 43.21], [-5.8, 14.58, 42.62], [2.01, 6.25, 41.09], [1.4, 3.92, 39.63], [-5.8, 14.36, 38.98], [1.4, 3.9, 37.21], [-5.8, 14.34, 36.58], [2.02, 6.19, 35.12], [1.4, 3.88, 33.65], [-5.8, 14.32, 33.02], [1.41, 3.83, 31.3], [-5.82, 14.23, 30.59], [2.05, 5.45, 28.72], [1.47, 3.47, 27.44], [-5.14, 14.21, 26.38], [-7.05, 9.95, 43.21], [-4.86, 10.68, 42.62], [-6.43, 12.09, 41.09], [-7.05, 9.76, 39.63], [-4.86, 10.47, 38.98], [-7.05, 9.74, 37.21], [-4.86, 10.45, 36.58], [-6.42, 12.03, 35.12], [-7.05, 9.72, 33.65], [-4.86, 10.43, 33.02], [-6.92, 9.66, 31.16], [-4.75, 10.34, 30.6], [-6.3, 11.84, 28.84], [-6.87, 9.51, 27.58], [-4.74, 10.18, 26.8], [-5.17, 16.77, 43.21], [-2.98, 17.5, 42.62], [-4.56, 18.91, 41.09], [-5.17, 16.58, 39.63], [-2.99, 17.28, 38.98], [-5.17, 16.56, 37.21], [-2.98, 17.26, 36.58], [-4.54, 18.85, 35.12], [-5.17, 16.53, 33.65], [-2.98, 17.24, 33.02], [-5.26, 16.53, 31.11], [-3.12, 17.29, 30.56], [-4.56, 19.15, 29.37], [-5.18, 16.21, 27.7], [-3.03, 17.1, 28.11], [-3.3, 8.98, 43.21], [-1.11, 9.71, 42.62], [-2.68, 11.12, 41.09], [-3.29, 8.79, 39.63], [-1.11, 9.49, 38.98], [-3.29, 8.77, 37.21], [-1.1, 9.48, 36.58], [-2.67, 11.06, 35.12], [-3.29, 8.74, 33.65], [-1.1, 9.45, 33.02], [-3.24, 8.7, 31.27], [-1.04, 9.46, 30.61], [-2.69, 10.51, 28.95], [-3.08, 8.69, 27.49], [-0.71, 9.27, 26.97], [-1.42, 15.79, 43.21], [-3.92, 6.79, 42.62], [-5.5, 8.2, 41.09], [-1.42, 15.6, 39.63], [-3.92, 6.57, 38.98], [-1.42, 15.58, 37.21], [-3.92, 6.56, 36.58], [-5.48, 8.14, 35.12], [-1.42, 15.56, 33.65], [-3.92, 6.53, 33.02], [-1.49, 15.6, 31.09], [-3.86, 6.46, 30.57], [-4.92, 7.8, 28.73], [-1.36, 15.38, 27.82], [-4.37, 5.05, 26.33], [-4.24, 12.87, 43.21], [-2.04, 13.6, 42.62], [-3.62, 15.01, 41.09], [-4.23, 12.68, 39.63], [-2.05, 13.39, 38.98], [-4.23, 12.66, 37.21], [-2.04, 13.37, 36.58], [-3.61, 14.95, 35.12], [-4.23, 12.64, 33.65], [-2.04, 13.35, 33.02], [-4.21, 12.53, 31.22], [-2.11, 13.39, 30.56], [-4.02, 14.59, 29.08], [-4.13, 12.39, 27.57], [-1.95, 13.08, 28.01], [-2.36, 5.09, 43.21], [-0.17, 5.82, 42.62], [-1.74, 7.22, 41.09], [-2.35, 4.9, 39.63], [-0.17, 5.6, 38.98], [-2.35, 4.88, 37.21], [-0.17, 5.58, 36.58], [-1.73, 7.17, 35.12], [-2.35, 4.85, 33.65], [-0.17, 5.56, 33.02], [-2.24, 4.8, 31.23], [-0.12, 5.43, 30.56], [-1.6, 6.73, 28.69], [-2.34, 4.61, 27.47], [-0.07, 5.07, 26.4], [-0.48, 11.9, 43.21], [1.71, 12.63, 42.62], [0.13, 14.04, 41.09], [-0.48, 11.71, 39.63], [1.71, 12.41, 38.98], [-0.48, 11.69, 37.21], [1.71, 12.4, 36.58], [0.15, 13.98, 35.12], [-0.48, 11.66, 33.65], [1.71, 12.37, 33.02], [-0.57, 11.74, 31.2], [1.64, 12.36, 30.54], [-4.28, 4.56, 29.18], [-0.36, 11.43, 27.66], [1.82, 12.15, 27.77], [3.27, 10.93, 43.21], [0.77, 1.92, 42.62], [-0.8, 3.33, 41.09], [3.28, 10.74, 39.63], [0.77, 1.7, 38.98], [3.28, 10.72, 37.21], [0.77, 1.69, 36.58], [-0.79, 3.27, 35.12], [3.28, 10.69, 33.65], [0.77, 1.66, 33.02], [3.25, 10.79, 31.26], [0.79, 1.62, 30.61], [-0.36, 3.15, 28.89], [3.43, 10.48, 27.72], [-8.57, 10.85, 26.82], [0.46, 8.01, 43.21], [2.65, 8.74, 42.62], [1.07, 10.14, 41.09], [0.46, 7.82, 39.63], [2.64, 8.52, 38.98], [0.46, 7.8, 37.21], [2.65, 8.5, 36.58], [1.09, 10.09, 35.12], [0.46, 7.77, 33.65], [2.65, 8.48, 33.02], [0.47, 7.67, 31.12], [2.61, 8.62, 30.54], [0.94, 10.16, 29.46], [0.5, 7.35, 27.43], [2.59, 8.23, 27.96]], "largest_force_eV_per_A": 0.02}, "notes_on_the_results": {"warnings": ["The joined cell has rearranged, moving an atom of O in La₂O₃ by 1.7 Å, and another search could end elsewhere."]}, "run_times": ["structure search with the learned potential PET-MAD and D3 (222 atoms): 610 s on 16 vCPUs (AMD EPYC).", "r²SCAN+rVV10 potentials and edges of a bulk crystal in our DFT code, 2 runs (4 to 5 atoms): 5 to 6 s each on 16 vCPUs (AMD EPYC).", "HSE06 band edges of a bulk crystal in our DFT code, 2 runs (4 to 5 atoms): 7 to 9 s each on 16 vCPUs (AMD EPYC).", "r²SCAN+rVV10 relaxation of a slab in our DFT code, 3 runs (72 to 222 atoms): 80 to 1,975 s each on 16 vCPUs (AMD EPYC, Intel Xeon).", "r²SCAN+rVV10 single point of a slab in our DFT code, 3 runs (72 to 222 atoms): 70 to 402 s each on 16 vCPUs (AMD EPYC, Intel Xeon)."]}